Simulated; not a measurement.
{"reaction": "Mo(C6H6)(CO)2 + SiH2Cl2 → Mo(SiH2Cl)(C6H6)Cl(CO)2", "what": "Oxidative addition in the gas: the metal inserts into the Si–Cl bond of SiH2Cl2.", "abbreviations": {"C6H6": "benzene, C6H6"}, "about": "One reaction of two uncharged molecules in the gas. The first is a precursor for atomic layer or chemical vapour deposition, a fragment of one or the product of its earlier exchanges, and the other a co-reactant, etchant, by-product or radical that it may meet. Such reactions run where doses overlap, and are only analogues of those on a surface. The reaction was listed by rule, so the same pair may react faster in another way, and its molecules may never have been made. Each is taken as a monomer, though some, such as BH3 and many of Al's, dimerise. Formulas show which atoms are joined, and no multiple bonds.", "method": {"program": "PySCF 2.15.1, in Gaussian basis sets with density fitting. Elements beyond Kr have scalar-relativistic core potentials, and lighter ones no relativity.", "search": "The learned potential OrbMol-v2 searched each molecule's shapes, conformers and spins. It sought the path from random guesses with the bonds half made, and by drawing the free molecules together, and followed each saddle down on both sides. Isomers of one complex are taken to interconvert freely.", "structures": "The lowest few forms of each molecule and the lowest path's saddles were relaxed in ωB97X-D3(BJ), in def2-TZVP with def2-SVP on C and H. So were that path's intermediates, and the reactants' complex and the deepest one where the potential binds them by over 34 kJ/mol, in one whole spin. That functional also gave the harmonic vibrations (by finite differences), the dipoles, the Mayer bond orders and the Hirshfeld charges, whose free atoms are spherical, spin-restricted Hartree–Fock ones.", "energies": "Single points on those structures in def2-TZVPD, with no counterpoise correction. ωB97M-V is the main method, and each molecule has the spin that is lowest in it. Open shells are unrestricted, and so is a singlet saddle, pair's complex or molecule with a partly filled d shell, where ωB97X-D3(BJ) finds that lower. Those states were tested for stability only in that functional, from which the others start. The d⁰ molecules of Cr, Ru and Os were tested too, unless a doubt says otherwise, but are taken as open shells only where all four functionals prefer that by 8 kJ/mol or more, since exact exchange favours it. Other singlet molecules are restricted and untested. r²SCAN has no exact exchange, and usually puts barriers too low. Spin–orbit coupling is left out, but for the levels of free O, OH and halogen atoms, which are from separate first-order PBE0 runs in our DFT code.", "thermal_terms": "Ideal gases at 1 bar, of rigid rotors with unscaled harmonic vibrations, each in one conformer. The entropy of modes under about 100 cm⁻¹ is damped by Grimme's formula. All the methods share these terms.", "rates": "Transition-state theory from the free reactants over each saddle, with Eckart's tunnelling. That is in series with their meeting, as hard spheres 5 Å across, and with the products' parting, by detailed balance with such a meeting (or for a single product, with its falling apart at kT/h). They're forward rates, in the limit of high pressure, with any complex in a steady state. An error of 10 kJ/mol changes one eightfold at 300 °C. The shared entropies' error can be tenfold too, and isn't in the spread."}, "known_errors": ["Against measurements on small molecules, ωB97M-V missed three of our five marks. Its reaction enthalpies are off by 7 kJ/mol on average (8%) in 27 cases with no transition metal, which passed, and by 20 (24%) in 14 with one, which missed. Its 16 rates of abstraction are off threefold on average, which passed. Its 12 other rates are off twentyfold, and their changes between like cases by 106%, which missed. The worst are its only two of transition metals: Ti(NMe2)4 with NH3 is ten million times too slow, for no known reason, and Fe(CO)4 with H2, which changes spin, 20,000 times too fast. Its 20 activation energies are off by 7 kJ/mol (42%), which missed. In that order CCSD(T), which lacks that Ti case, is off by 6%, 16%, elevenfold, eightfold and 21%. Four more cases have no calculated rate. Nearly all the rates are of silanes and germanes, and none is of Mo, W, Ru, Rh or Ir, nor of an exchange between centres, a silylation, an addition to an oxo or a transfer of O.", "In 47 random cases with a rate, most of them small, a separate search from other random starts gave one over ten times higher in 1 (2%), by 300,000 times, and over ten times lower in 2.", "DFT refines only the potential's lowest saddle for a stage, unless that fails. "], "molecules": {"Mo(C6H6)(CO)2": {"spin": "singlet", "charges_e": ["Mo +0.32"], "dipole_D": 3.94, "symmetry_number": 1}, "SiH2Cl2": {"spin": "singlet", "reacting_bonds": ["Si–Cl 2.04 Å, order 1.18"], "charges_e": ["Si +0.35"], "dipole_D": 1.23, "symmetry_number": 2}, "Mo(SiH2Cl)(C6H6)Cl(CO)2": {"spin": "singlet", "reacting_bonds": ["Mo–Si 2.51 Å, order 0.86", "Mo–Cl 2.47 Å, order 0.96"], "charges_e": ["Mo +0.28"], "dipole_D": 6.72, "symmetry_number": 1}}, "the_parted_bond_in_the_product": "Si–Cl 4.62 Å, order 0.00", "reaction_enthalpy_at_298_K_kJ_mol": {"ωB97M-V": -112.3, "PW6B95-D3(BJ)": -105.3, "PBE0-D3(BJ)": -107.4, "r²SCAN-D4": -101.7, "range": "10.6 kJ/mol, 10% of their mean size", "signs": "agree"}, "of_which_zero_point_kJ_mol": 6.0, "reaction_entropy_at_298_K_J_mol_K": -176.7, "ωB97M-V_reaction_free_energy_at_1_bar_kJ_mol": {"100 °C": -45.8, "200 °C": -27.5, "300 °C": -9.4, "400 °C": 8.6}, "paths": [{"whole_spin": "singlet", "tries": 200, "path": "The lowest found. A lower one may exist.", "stages": [{"saddle_between": "the reactants' complex and the product, by descents on the potential, whose saddle is like this one", "imaginary_mode_cm-1": "99i", "enthalpy_over_the_free_reactants_at_298_K_kJ_mol": {"ωB97M-V": -50.6, "PW6B95-D3(BJ)": -56.3, "PBE0-D3(BJ)": -58.8, "r²SCAN-D4": -54.9, "range": "8.2 kJ/mol, 15% of their mean size", "signs": "agree"}, "of_which_zero_point_kJ_mol": 5.3, "entropy_at_298_K_J_mol_K": -190.8, "parting": ["Si–Cl 2.15 Å, order 0.85"], "forming": ["Mo–Si 2.83 Å, order 0.32", "Mo–Cl 2.52 Å, order 0.48"], "charge_on_the_first_reactants_atoms_e": 0.13, "structure_Å": "Mo 0.00 0.00 0.00; C -1.70 1.64 -0.02; H -1.79 2.49 0.66; C -2.23 0.37 0.37; H -2.78 0.27 1.31; C -2.11 -0.73 -0.52; H -2.53 -1.70 -0.24; C -1.39 -0.59 -1.73; H -1.26 -1.46 -2.38; C -0.74 0.62 -2.04; H -0.15 0.72 -2.95; C -0.95 1.77 -1.19; H -0.50 2.73 -1.45; C 1.87 0.45 -0.52; O 2.94 0.70 -0.87; C 0.67 -1.83 0.02; O 1.00 -2.93 -0.09; Cl 0.53 0.75 2.34; Si -0.24 -1.25 2.53; H 0.96 -2.08 2.64; H -1.43 -1.95 2.01; Cl -0.94 -0.99 4.49"}], "lowest_complexes_found": [{"what": "the reactants' complex", "enthalpy_over_the_free_reactants_at_298_K_kJ_mol": {"ωB97M-V": -169.6, "PW6B95-D3(BJ)": -164.4, "PBE0-D3(BJ)": -173.7, "r²SCAN-D4": -166.5, "range": "9.3 kJ/mol, 6% of their mean size", "signs": "agree"}, "entropy_at_298_K_J_mol_K": -182.7, "parting": ["Si–Cl 2.10 Å, order 1.05"], "forming": ["Mo–Si 2.42 Å, order 0.83", "Mo–Cl 3.73 Å, order 0.04"], "other_bonds_between_the_two": ["Mo–H 1.72 Å, order 0.58"], "charge_on_the_first_reactants_atoms_e": 0.32}]}], "rates": {"°C": [100, 200, 300, 400], "log10_rate_constant_cm3_per_molecule_and_s": {"ωB97M-V": [-9.8, -10.7, -11.6, -12.1], "PW6B95-D3(BJ)": [-9.6, -10.2, -11.0, -11.7], "PBE0-D3(BJ)": [-9.6, -10.0, -10.8, -11.5], "r²SCAN-D4": [-9.6, -10.3, -11.2, -11.8], "range": [0.2, 0.7, 0.8, 0.6]}, "ωB97M-V_log10_chance_per_collision": [-0.2, -1.2, -2.1, -2.7], "ωB97M-V_limited_at_300_°C_by": "a saddle", "ωB97M-V_tunnelling_factor_at_the_highest_saddle": [1.0, 1.0, 1.0, 1.0]}, "doubts": ["A single product has to lose its energy in collisions, so at a reactor's low pressure the rate can be far lower, or the product may fall apart in another way.", "Some of these results are doubtful; see the notes after them."], "notes_on_the_results": {"doubts": ["On the potential the singlet saddle's descent towards the products stops in a strained form, about 22 kJ/mol over them. The way between the two wasn't sought, so the barrier may be higher.", "Its highest saddle lies below the free reactants in electronic energy, where transition-state theory overstates the rate. No barrier was sought on the way into the complex before it.", "The product's values are for its lowest isomer, whose new ligands are 136° apart. The path may end in a higher isomer that has them side by side, and no way between the two was sought."]}, "run_times": ["search over shapes, conformers and spins, with the learned potential OrbMol-v2, 3 runs (5 to 22 atoms): 13 to 234 s each on 4 vCPUs (AMD EPYC, Intel Xeon).", "ωB97X-D3(BJ) relaxations and vibrations, and single points in four functionals, in PySCF (17 atoms): 4,476 s on 8 vCPUs (AMD EPYC).", "ωB97X-D3(BJ) relaxations and vibrations, and single points in four functionals, in PySCF (5 atoms): 66 s on 4 vCPUs (AMD EPYC).", "ωB97X-D3(BJ) relaxations and vibrations, and single points in four functionals, in PySCF (22 atoms): 5,611 s on 16 vCPUs (AMD EPYC).", "search for a reaction's path, with the learned potential OrbMol-v2, 2 runs (22 atoms): 747 to 1,233 s each on 16 vCPUs (AMD EPYC, Intel Xeon).", "ωB97X-D3(BJ) saddle search and vibrations, and single points in four functionals, in PySCF (22 atoms): 3,014 s on 16 vCPUs (AMD EPYC).", "ωB97X-D3(BJ) relaxation of a complex, its vibrations, and single points in four functionals, in PySCF (22 atoms): 4,275 s on 16 vCPUs (AMD EPYC)."]}